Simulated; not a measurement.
{"property": "cleavage with guests", "host": "Rh", "host_structure": "fcc", "plane": "(1 1 1)", "guest": "Mo on Rh sites", "coverage": "4.0 per nm², which is 1 in 4 of the plane's own cells", "series": ["The cleavage of fcc Rh on (1 1 1), with guests on Rh sites, 1 in 4 cells", "The cleavage of fcc Rh on (1 1 1), with Mo on Rh sites"], "definition": "The guests lie in an ordered sheet at the cut. The work of separation is the energy to part the crystal at a cut, per unit area, and so is the sum of the two new faces' energies. The rigid one moves the two sides apart with no atom relaxed, and the traction is its slope with the opening. The relaxed work's change for each guest is the guest's energy on the new face less that in the crystal, which is the segregation energy in Rice and Wang's theory of embrittlement. A negative one weakens the crystal. The number of guests is fixed, as in a fast fracture, and every cell is neutral. The relaxed work takes them from their lowest form in the crystal to their lowest on a face, and the rigid one parts the crystal as it has relaxed around them. The rigid values are those of one cut. The cut one layer further along, or one that leaves the guests on the other half, can be weaker. Other defects of the same atoms in the crystal, such as an interstitial guest beside a vacancy, weren't searched, and may be lower. The z axis is the plane's normal, so a slab's upper face is (1 1 1).", "method": "r²SCAN in VASP 6.6.1 (a patched build), on 28 sites that are 15.4 Å thick, in a cell of 5.37 × 5.37 Å at 60°, with about 12.5 Å of vacuum once they're apart. The learned potential PET-MAD ranked the plane's cuts, of which r²SCAN's lowest was taken, and searched the clean faces for a reconstruction in this cell. It then relaxed the guest from the faces' outermost Rh sites, and from each sort of Rh site in the crystal, in 22 relaxations. r²SCAN relaxed the lowest forms, and every value and structure here is DFT's. In the crystal the plane's lattice and the cell's lean were held, and its height relaxed on the coarser mesh, so the traction at no opening isn't quite zero. Moments were tried with the guest in the crystal and on a face. In the guest's relaxations, the host's own atoms were given moments only on a face whose clean form has some. Proposed forms in which a layer peels off, or a whole dense plane of a clean face slides onto other sites, were left out, since in a metastable crystal they begin another phase. The slab's middle, with 4 of its atoms, was held as in the crystal. The rest was relaxed on 25 k-points, and the energy is on 75 k-points, with Methfessel–Paxton smearing of 0.16 eV and, where its faces differ, a dipole correction. A relaxation had that only if the slab has a gap and its two vacuum levels differ by over 1 eV. The closed cell has the same points in the plane, and its cut was opened by lengthening its third vector, with fewer points along that as it opens, which can move the curve's tail by up to 3% of the work. All values are from plane waves to 600 eV and the PAW datasets Rh_sv_GW and Mo_sv_GW. Stresses were corrected for the basis's Pulay stress. Moments, parallel on each face, were tried on any d elements among the atoms that lose bonds. A magnetic state is given if it's over 4 meV lower, so where moments are just setting in, a traction can be too high by a few per cent of the peak. PBEsol, RPBE and r²SCAN+rVV10 repeated the key energies, and the traction at r²SCAN's peak, as single points on its structures, strained to their own lattices, but for r²SCAN+rVV10, which is on r²SCAN's. The other functionals had the starting moments of r²SCAN's magnetic states, and tried no others. Bader's charges are from critic2. Neighbours are listed out to 3.28 Å, or to 1.22 times the nearest one's distance if that is more, and gaps are those on the k-mesh. There is no spin–orbit coupling, zero-point motion or temperature.", "known_errors": "On the cases calculated so far, the main method missed its check against published measurements, most of them taken from abstracts or at second hand: against solutes' measured enthalpies of segregation to elements' surfaces, the sign was right in 63 of 69. The size was off by 85% (0.33 eV) at the median of 30, and typically 1.7 times the measured one, and the order was right in 87% of the pairs whose measurements differ by over 30%. In a few tests, a finer k-mesh, a thicker slab or single points in a second code, our DFT code, moved a guest's change in the relaxed work by about 0.01 eV, or under 1% of its cell's work. A harder search of 9 random cases moved none by over 0.01 eV. Those forms are included, but a face, or a guest on a site, may have a lower one too. The changes in the rigid work and the traction depend far more on the guest's form, and on how it lies to the cut: with N in AlN, two equally low forms give the first as 0.0 and −1.0 eV. ", "doubts": ["Some of these results are doubtful; see the notes after them."], "change_in_the_relaxed_work_eV_per_guest": {"r2SCAN": 0.44, "PBEsol": 0.41, "RPBE": 0.48, "r2SCAN+rVV10": 0.42}, "agreement_on_that_change": "The methods agree on the sign. They span 0.07 eV, or 16% of their mean size.", "change_in_the_relaxed_work_percent": {"r2SCAN": 6.2, "PBEsol": 5.4, "RPBE": 8.2, "r2SCAN+rVV10": 5.1}, "change_in_the_rigid_work_eV_per_guest": {"r2SCAN": 0.57, "PBEsol": 0.53, "RPBE": 0.62, "r2SCAN+rVV10": 0.56}, "change_in_the_peak_traction_percent": {"r2SCAN": 5.1, "PBEsol": 3.3, "RPBE": 6.1, "r2SCAN+rVV10": 4.4}, "agreement_on_the_traction's_change": "The methods agree on the sign. They span 2.8 percentage points, or 59% of their mean size.", "relaxed_work_of_separation_J_per_m2": {"with_guests": {"r2SCAN": 4.82, "PBEsol": 5.17, "RPBE": 3.96, "r2SCAN+rVV10": 5.59}, "clean": {"r2SCAN": 4.54, "PBEsol": 4.91, "RPBE": 3.65, "r2SCAN+rVV10": 5.32}}, "peak_traction_GPa": {"with_guests": {"r2SCAN": 36.3, "PBEsol": 39.1, "RPBE": 31.6, "r2SCAN+rVV10": 38.7}, "clean": {"r2SCAN": 34.5, "PBEsol": 37.8, "RPBE": 29.8, "r2SCAN+rVV10": 37.1}}, "cut": {"bonds_broken_in_the_cell": "12 Rh–Rh of 2.69 Å", "outermost_atoms": "4 Rh on both faces", "gap_between_its_atomic_planes_ang": 2.19}, "perfect_crystal_r2SCAN": {"space_group": "Fm-3m (225)", "conventional_cell_to_which_the_indices_refer": {"a_ang": 3.8}, "atoms": [{"element": "Rh", "neighbours_ang": "12 Rh at 2.687", "bader_charge_e": 0.0}]}, "guest_in_the_crystal_r2SCAN": {"distance_from_the_cut's_middle_ang": 1.09, "neighbours_ang": "6 Rh at 2.674, 6 Rh at 2.687", "bader_charge_e": 1.04, "expansion_along_the_normal_on_the_coarser_mesh_ang": 0.05, "that_on_the_finer_mesh_estimated_from_its_remaining_stress_ang": 0.03, "starts_on_the_coarser_mesh": [{"start": "one of the search's", "ended": "as the one given"}], "structure": {"cell_ang": [[5.374, 0.0, 0.0], [2.687, 4.654, 0.0], [-2.687, -1.551, 15.412]], "atoms_ang": ["Rh 1.344 0.776 1.106", "Rh 2.687 1.551 3.299", "Rh 4.031 2.327 5.508", "Rh 5.373 3.102 7.703", "Rh 6.718 3.879 9.859", "Rh 8.067 4.657 12.130", "Rh 2.693 3.100 1.081", "Rh 4.031 3.879 3.299", "Rh 5.373 4.655 5.508", "Rh 6.718 5.431 7.703", "Rh 8.061 6.206 9.912", "Rh 9.405 6.975 12.130", "Rh 10.749 7.757 14.311", "Rh 4.031 0.782 1.081", "Rh 5.374 1.551 3.299", "Rh 6.718 2.326 5.508", "Rh 8.063 3.102 7.703", "Rh 9.405 3.878 9.912", "Rh 10.743 4.657 12.130", "Rh 12.092 5.430 14.311", "Rh 5.369 3.100 1.081", "Rh 6.718 3.879 3.351", "Rh 8.063 4.655 5.508", "Rh 9.405 5.430 7.702", "Rh 10.749 6.206 9.912", "Rh 12.092 6.981 12.104", "Rh 13.436 7.757 14.311", "Mo 9.405 5.430 14.311"]}}, "guest_on_a_face_r2SCAN": {"face": "upper", "height_over_the_host's_outermost_atom_ang": -0.09, "neighbours_ang": "3 Rh at 2.578, 6 Rh at 2.689", "bader_charge_e": 0.9, "work_function_eV": {"upper_face": 5.11, "lower_face": 5.14}, "starts_on_the_coarser_mesh": [{"start": "one of the search's", "ended": "as the one given"}], "structure": {"cell_ang": [[5.374, 0.0, 0.0], [2.687, 4.654, 0.0], [0.0, 0.0, 25.7]], "atoms_ang": ["Rh 1.344 0.775 6.292", "Rh 2.688 1.551 8.445", "Rh 4.031 2.326 10.627", "Rh 5.374 3.102 12.832", "Rh 6.718 3.878 14.975", "Rh 8.068 4.657 17.251", "Rh 2.686 3.103 6.300", "Rh 4.031 3.877 8.445", "Rh 5.375 4.653 10.618", "Rh 6.718 5.429 12.832", "Rh 8.061 6.205 15.052", "Rh 9.405 6.973 17.251", "Rh 10.765 7.747 19.405", "Rh 4.031 0.774 6.300", "Rh 5.374 1.551 8.445", "Rh 6.718 2.327 10.618", "Rh 8.062 3.102 12.832", "Rh 9.405 3.877 15.052", "Rh 10.742 4.657 17.251", "Rh 12.092 5.448 19.405", "Rh 5.375 3.103 6.300", "Rh 6.718 3.878 8.446", "Rh 8.061 4.653 10.618", "Rh 9.405 5.429 12.832", "Rh 10.749 6.205 15.052", "Rh 12.092 6.981 17.241", "Rh 13.420 7.747 19.405", "Mo 9.405 5.429 19.316"]}}, "clean_slab_r2SCAN": {"work_function_eV": 5.12, "largest_move_from_the_crystal's_sites_ang": 0.05}, "rigid_opening_with_guests_r2SCAN": {"columns": ["opening_ang", "energy_J_per_m2", "traction_GPa", "largest_moment_muB"], "rows": ["0 | 0.0 | 0.43 | –", "0.25 | 0.459 | 30.5 | –", "0.45 | 1.146 | 36.3 | –", "0.65 | 1.862 | 34.7 | –", "0.9 | 2.661 | 29.0 | –", "1.4 | 3.788 | 16.6 | 0.42", "2.2 | 4.598 | 5.45 | 0.49", "apart | 4.959 | – | 0.45"]}, "rigid_opening_clean_r2SCAN": {"columns": ["opening_ang", "energy_J_per_m2", "traction_GPa"], "rows": ["0 | 0.0 | 0.17", "0.25 | 0.437 | 29.2", "0.45 | 1.093 | 34.5", "0.65 | 1.77 | 32.6", "0.9 | 2.513 | 26.8", "1.4 | 3.545 | 15.1", "2.2 | 4.276 | 4.88", "apart | 4.594 | –"]}, "notes_on_the_results": {"doubts": ["From either of two starts, a single point for PBEsol's value kept under half the moments of the state that it repeats, so it may be another magnetic state's.", "From either of two starts, a single point for RPBE's value kept under half the moments of the state that it repeats, so it may be another magnetic state's.", "r²SCAN gave the host's atoms at the faces moments of up to 0.45 μB, though the crystal isn't a magnet. It tends to overstate metals' magnetism."]}, "run_times": ["r²SCAN relaxation of the crystal, in VASP (1 atoms): 168 s on 16 vCPUs (AMD EPYC).", "a search of cuts and their faces on the learned potential PET-MAD (7 atoms): 60 s on 16 vCPUs (Intel Xeon).", "r²SCAN relaxation of a slab, in VASP (7 atoms): 399 s on 16 vCPUs (AMD EPYC).", "r²SCAN trial of moments, in VASP (7 atoms): 632 s on 16 vCPUs (AMD EPYC).", "r²SCAN relaxation of a slab, from a shake, in VASP (7 atoms): 745 s on 16 vCPUs (AMD EPYC).", "a search of faces in a wider cell on the learned potential PET-MAD (28 atoms): 215 s on 16 vCPUs (AMD EPYC).", "r²SCAN relaxation of a slab, in VASP, 2 runs (28 atoms): 482 to 1,687 s each on 32 vCPUs (AMD EPYC).", "r²SCAN trial of moments, in VASP, 3 runs (28 atoms): 952 to 2,850 s each on 32 vCPUs (AMD EPYC, Intel Xeon).", "r²SCAN relaxation of a slab, from a shake, in VASP (28 atoms): 6,677 s on 32 vCPUs (AMD EPYC).", "a search of a guest's sites on the learned potential PET-MAD (28 atoms): 69 s on 16 vCPUs (AMD EPYC).", "r²SCAN single point of the closed cell, in VASP, 3 runs (28 atoms): 384 to 969 s each on 32 vCPUs (AMD EPYC, Intel Xeon).", "r²SCAN single point of a slab, in VASP, 4 runs (28 atoms): 1,180 to 4,551 s each on 32 vCPUs (AMD EPYC, Intel Xeon).", "r²SCAN single point of a partly opened cut, in VASP, 12 runs (28 atoms): 842 to 5,203 s each on 32 vCPUs (AMD EPYC, Intel Xeon).", "PBEsol relaxation of the crystal, in VASP (1 atoms): 27 s on 16 vCPUs (AMD EPYC).", "PBEsol single point of the closed cell, in VASP, 2 runs (28 atoms): 501 to 740 s each on 32 vCPUs (AMD EPYC).", "PBEsol single point of a slab, in VASP, 5 runs (28 atoms): 475 to 2,135 s each on 32 vCPUs (AMD EPYC, Intel Xeon).", "PBEsol single point of a partly opened cut, in VASP, 2 runs (28 atoms): 564 to 727 s each on 32 vCPUs (AMD EPYC).", "RPBE relaxation of the crystal, in VASP (1 atoms): 35 s on 16 vCPUs (AMD EPYC).", "RPBE single point of the closed cell, in VASP, 2 runs (28 atoms): 401 to 814 s each on 32 vCPUs (AMD EPYC).", "RPBE single point of a slab, in VASP, 5 runs (28 atoms): 646 to 2,079 s each on 32 vCPUs (AMD EPYC, Intel Xeon).", "RPBE single point of a partly opened cut, in VASP, 2 runs (28 atoms): 758 to 900 s each on 32 vCPUs (AMD EPYC).", "r²SCAN+rVV10 single point of the closed cell, in VASP, 2 runs (28 atoms): 573 to 805 s each on 32 vCPUs (AMD EPYC).", "r²SCAN+rVV10 single point of a slab, in VASP, 4 runs (28 atoms): 882 to 2,900 s each on 32 vCPUs (AMD EPYC, Intel Xeon).", "r²SCAN+rVV10 single point of a partly opened cut, in VASP, 2 runs (28 atoms): 1,178 to 1,475 s each on 32 vCPUs (AMD EPYC).", "r²SCAN relaxation of the crystal with its guest, in VASP (28 atoms): 1,021 s on 32 vCPUs (AMD EPYC)."]}